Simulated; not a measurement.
{"reaction": "WCl5 + SiH(OSiH3)3 → W(Si(OSiH3)3)Cl4 + HCl", "site": "SiH(OSiH3)3 stands for a hydride. The surface is silica.", "what": "Exchange. It breaks W–Cl and H–Si, and makes W–Si and H–Cl.", "about": "In area-selective deposition, unwanted growth often starts at a few sites or flaws of the surface that should stay bare. This is one first reaction at such a site, of a precursor, a fragment of one, an inhibitor, a co-reactant or a by-product. The second reactant is a small molecule that stands for one site of a surface, and its other groups only cap the bonds that would go on into the solid. It's free in the gas, so it lacks the solid's stiffness, crowding and neighbouring sites, and a cap that bends round and binds can set a value or a trend. Each molecule is taken as a monomer, though some dimerise, as many of Al's do. The entropies and rates are those of two free molecules, so they don't give a chance of sticking to a surface. The reaction was listed by rule, so the same pair may react faster in another way, and its molecules may never have been made. A complex may be held by a cap, and needn't be the lowest. Formulas show which atoms were joined at the start, and no multiple bonds.", "method": {"program": "PySCF 2.15.1, in Gaussian basis sets with density fitting. Elements beyond Kr have scalar-relativistic core potentials, and lighter ones no relativity.", "search": "The learned potential OrbMol-v2 searched each molecule's shapes, conformers and spins. It sought the path from random guesses with the bonds half made, and by drawing the free molecules together, and followed each saddle down on both sides. Isomers of one complex are taken to interconvert freely.", "structures": "The lowest few forms of each molecule and the lowest path's saddles were relaxed in ωB97X-D3(BJ), in def2-TZVP with def2-SVP on C and H. So were that path's intermediates, and the reactants' complex and the deepest one where the potential binds them by over 34 kJ/mol, in one whole spin. That functional also gave the harmonic vibrations (by finite differences), the dipoles, the Mayer bond orders and the Hirshfeld charges, whose free atoms are spherical, spin-restricted Hartree–Fock ones.", "energies": "Single points on those structures in def2-TZVPD, with no counterpoise correction. ωB97M-V is the main method, and each molecule has the spin that is lowest in it. Open shells are unrestricted, and so is a singlet saddle, pair's complex or molecule with a partly filled d shell, where ωB97X-D3(BJ) finds that lower. Those states were tested for stability only in that functional, from which the others start. The d⁰ molecules of Cr, Ru and Os were tested too, unless a doubt says otherwise, but are taken as open shells only where all four functionals prefer that by 8 kJ/mol or more, since exact exchange favours it. Other singlet molecules are restricted and untested. r²SCAN has no exact exchange, and usually puts barriers too low. Spin–orbit coupling is left out, but for the levels of free O, OH and halogen atoms, which are from separate first-order PBE0 runs in our DFT code.", "thermal_terms": "Ideal gases at 1 bar, of rigid rotors with unscaled harmonic vibrations, each in one conformer. The entropy of modes under about 100 cm⁻¹ is damped by Grimme's formula. All the methods share these terms.", "rates": "Transition-state theory from the free reactants over each saddle, with Eckart's tunnelling. That is in series with their meeting, as hard spheres 5 Å across, and with the products' parting, by detailed balance with such a meeting (or for a single product, with its falling apart at kT/h). They're forward rates, in the limit of high pressure, with any complex in a steady state. An error of 10 kJ/mol changes one eightfold at 300 °C. The shared entropies' error can be tenfold too, and isn't in the spread."}, "known_errors": ["Against measurements on small molecules, ωB97M-V missed three of our five marks. Its reaction enthalpies are off by 7 kJ/mol on average (8%) in 27 cases with no transition metal, which passed, and by 20 (24%) in 14 with one, which missed. Its 16 rates of abstraction are off threefold on average, which passed. Its 12 other rates are off twentyfold, and their changes between like cases by 106%, which missed. The worst are its only two of transition metals: Ti(NMe2)4 with NH3 is ten million times too slow, for no known reason, and Fe(CO)4 with H2, which changes spin, 20,000 times too fast. Its 20 activation energies are off by 7 kJ/mol (42%), which missed. In that order CCSD(T), which lacks that Ti case, is off by 6%, 16%, elevenfold, eightfold and 21%. Four more cases have no calculated rate. Nearly all the rates are of silanes and germanes, and none is of Mo, W, Ru, Rh or Ir, nor of an exchange between centres, a silylation, an addition to an oxo or a transfer of O.", "In 47 random cases with a rate, most of them small, a separate search from other random starts gave one over ten times higher in 1 (2%), by 300,000 times, and over ten times lower in 2.", "DFT refines only the potential's lowest saddle for a stage, unless that fails. ", "No site's model was checked against a measurement on a surface. So a small difference between two sites may be chance."], "molecules": {"WCl5": {"spin": "doublet", "reacting_bonds": ["W–Cl 2.30 Å, order 1.10"], "charges_e": ["W +0.51"], "dipole_D": 0.77, "symmetry_number": 6}, "SiH(OSiH3)3": {"spin": "singlet", "reacting_bonds": ["H–Si 1.47 Å, order 0.97"], "dipole_D": 0.9, "symmetry_number": 3}, "W(Si(OSiH3)3)Cl4": {"spin": "doublet", "reacting_bonds": ["W–Si 2.46 Å, order 0.91"], "charges_e": ["W +0.39"], "dipole_D": 3.24, "symmetry_number": 1}, "HCl": {"spin": "singlet", "reacting_bonds": ["H–Cl 1.28 Å, order 0.99"], "dipole_D": 1.26, "symmetry_number": 1}}, "reaction_enthalpy_at_298_K_kJ_mol": {"ωB97M-V": 53.1, "PW6B95-D3(BJ)": 52.3, "PBE0-D3(BJ)": 57.6, "r²SCAN-D4": 76.4, "range": "24.1 kJ/mol, 40% of their mean size", "signs": "agree"}, "of_which_zero_point_kJ_mol": -3.6, "reaction_entropy_at_298_K_J_mol_K": -41.0, "ωB97M-V_reaction_free_energy_at_1_bar_kJ_mol": {"100 °C": 67.9, "200 °C": 71.0, "300 °C": 73.8, "400 °C": 76.3}, "paths": [{"whole_spin": "doublet", "tries": 200, "path": "The lowest found. A lower one may exist.", "stages": [{"saddle_between": "the reactants' complex and the products' complex, by descents on the potential, whose saddle is like this one", "imaginary_mode_cm-1": "116i", "enthalpy_over_the_free_reactants_at_298_K_kJ_mol": {"ωB97M-V": 88.9, "PW6B95-D3(BJ)": 80.4, "PBE0-D3(BJ)": 82.6, "r²SCAN-D4": 92.8, "range": "12.4 kJ/mol, 14% of their mean size", "signs": "agree"}, "of_which_zero_point_kJ_mol": -1.1, "entropy_at_298_K_J_mol_K": -199.6, "parting": ["W–Cl 2.82 Å, order 0.39", "H–Si 2.05 Å, order 0.13"], "forming": ["W–Si 2.58 Å, order 0.77", "H–Cl 1.36 Å, order 0.70"], "other_bonds_between_the_two": ["W–O 2.35 Å, order 0.22"], "charge_on_the_first_reactants_atoms_e": -0.11, "spin_on_them": 1.03, "structure_Å": "W 0.00 0.00 0.00; Cl -2.02 -0.18 1.05; Cl -0.64 1.94 -0.97; Cl 2.23 0.78 -1.55; Cl -0.45 -1.44 -1.75; Cl 1.19 0.86 1.77; Si 1.36 -4.22 -1.61; H -0.03 -4.56 -1.22; H 2.22 -5.43 -1.51; H 1.41 -3.68 -2.98; O 1.98 -3.11 -0.55; Si 1.67 -1.91 0.46; H 2.07 -0.31 -0.76; O 0.21 -2.01 1.20; Si -0.97 -3.12 1.65; H -1.97 -3.25 0.58; H -0.22 -4.39 1.83; H -1.56 -2.70 2.94; O 2.92 -1.80 1.46; Si 3.42 -1.31 2.96; H 2.27 -1.31 3.89; H 4.04 0.03 2.87; H 4.43 -2.30 3.40"}], "lowest_complexes_found": [{"what": "the reactants' complex", "enthalpy_over_the_free_reactants_at_298_K_kJ_mol": {"ωB97M-V": -56.0, "PW6B95-D3(BJ)": -59.4, "PBE0-D3(BJ)": -51.4, "r²SCAN-D4": -44.4, "range": "15.0 kJ/mol, 28% of their mean size", "signs": "agree"}, "entropy_at_298_K_J_mol_K": -199.2, "parting": ["W–Cl 2.33 Å, order 1.00", "H–Si 1.46 Å, order 0.99"], "forming": ["W–Si 3.42 Å, order 0.00", "H–Cl 2.87 Å, order 0.00"], "other_bonds_between_the_two": ["W–O 2.22 Å, order 0.31"], "charge_on_the_first_reactants_atoms_e": -0.04, "spin_on_them": 0.97}]}], "rates": {"°C": [100, 200, 300, 400], "log10_rate_constant_cm3_per_molecule_and_s": {"ωB97M-V": [-29.2, -26.3, -24.3, -22.9], "PW6B95-D3(BJ)": [-28.0, -25.4, -23.6, -22.3], "PBE0-D3(BJ)": [-28.3, -25.6, -23.8, -22.4], "r²SCAN-D4": [-29.8, -26.7, -24.7, -23.2], "range": [1.8, 1.3, 1.1, 0.9]}, "ωB97M-V_log10_chance_per_collision": [-19.5, -16.7, -14.8, -13.4], "ωB97M-V_limited_at_300_°C_by": "a saddle", "ωB97M-V_tunnelling_factor_at_the_highest_saddle": [1.0, 1.0, 1.0, 1.0]}, "doubts": ["An open 5d shell has strong spin–orbit coupling, which is left out, and can move these energies by tens of kJ/mol.", "Some of these results are doubtful; see the notes after them."], "notes_on_the_results": {"doubts": ["In the product the new group has bent back and binds the metal again (W–O 2.36 Å, order 0.22), which lowers its enthalpy and entropy. A surface may not allow that, unless it's by a neighbouring group of the site itself.", "The highest saddle is also held by another of the model's groups (W–O 2.35 Å, order 0.22). Unless that is a neighbouring group of the site itself, a surface may not offer it, so the saddle may lie too low."]}, "run_times": ["search over shapes, conformers and spins, with the learned potential OrbMol-v2, 4 runs (2 to 21 atoms): 10 to 118 s each on 4 vCPUs (AMD EPYC).", "ωB97X-D3(BJ) relaxations and vibrations, and single points in four functionals, in PySCF (6 atoms): 1,793 s on 16 vCPUs (AMD EPYC).", "ωB97X-D3(BJ) relaxations and vibrations, and single points in four functionals, in PySCF (17 atoms): 1,118 s on 8 vCPUs (AMD EPYC).", "ωB97X-D3(BJ) relaxations and vibrations, and single points in four functionals, in PySCF (21 atoms): 8,952 s on 32 vCPUs (Intel Xeon).", "ωB97X-D3(BJ) relaxations and vibrations, and single points in four functionals, in PySCF (2 atoms): 8 s on 4 vCPUs (AMD EPYC).", "search for a reaction's path, with the learned potential OrbMol-v2, 2 runs (23 atoms): 920 to 932 s each on 16 vCPUs (AMD EPYC).", "ωB97X-D3(BJ) saddle search and vibrations, and single points in four functionals, in PySCF (23 atoms): 7,614 s on 32 vCPUs (AMD EPYC).", "ωB97X-D3(BJ) relaxation of a complex, its vibrations, and single points in four functionals, in PySCF (23 atoms): 13,429 s on 32 vCPUs (AMD EPYC)."]}